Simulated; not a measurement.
{"series": "Local modes of B_Ga–O_As in zinc-blende GaAs, by charge", "what_changes": "the charge", "about": "These values are gathered from the members' own records, and the series may have further members that aren't given here. A pair of members is compared in the methods that have both. The methods disagree on it if two put it in opposite orders, each by more than any stated margin, and it's otherwise too close to tell if one is within that margin. Signs are counted likewise. A percentage is null where the mean size is within the margin. Agreement between methods doesn't show that they're right.", "quantities": [{"quantity": "the harmonic wavenumber of the highest local vibrational mode of the defect's light atoms and their neighbours, in cm⁻¹", "methods_and_checks": ["Plane-wave PAW DFT in VASP, by finite displacements, in cells of 64 to 224 sites. Each method relaxes the defect itself, on one fixed lattice. A mode counts as local only outside the host's phonon bands, so a defect with none may still vibrate faster than one whose mode lies in a gap between them. Another method's value is for the mode that is highest in r²SCAN, though it may not be that method's own highest. It's r²SCAN's value times their ratio, which may be from a smaller cell or fewer k-points. A small v is a vacancy. For modes of heavier atoms, r²SCAN passed a check against 45 measured lines in semiconductors, with none in an oxide. It found no mode for one. Its harmonic values of the rest were 2.0% off on average and 9% at worst, and its changes between defects in one host were 8% off, with the right sign in 269 of the 270 that were over 3%. HSE06 was about 2% off, and PBEsol and RPBE 3 to 4% too low."], "members": [{"member": "-1", "note": "In r²SCAN it lies 363% above the host's phonon bands. The light atom with the largest share is B (60%), which is nearest to O at 1.30 Å and As at 2.13 Å.", "r²SCAN": 1321.0, "HSE06": 1335.0, "PBEsol": 1271.0, "RPBE": 1222.0}, {"member": "+1", "note": "In r²SCAN it lies 353% above the host's phonon bands. The light atom with the largest share is B (61%), which is nearest to O at 1.31 Å and As at 2.15 Å. Its form may be metastable in r²SCAN.", "r²SCAN": 1291.0, "HSE06": 1310.0, "PBEsol": 1268.0, "RPBE": 1184.0}], "agreement": {"margin": 10.0, "all methods": {"on_each_member's_sign": {"agree": 2, "disagree": 0}, "on_each_pair's_order": {"agree": 0, "disagree": 0, "too_close_to_tell": 1}}, "HSE06 against r²SCAN": {"on_each_member's_sign": {"agree": 2, "disagree": 0}, "on_each_pair's_order": {"agree": 1, "disagree": 0}, "mean_difference": 16.5, "mean_absolute_difference_as_percent_of_the_mean_size": 1.3, "mean_absolute_difference_in_changes_between_members_as_percent_of_their_mean_size": 16.7}, "PBEsol against r²SCAN": {"on_each_member's_sign": {"agree": 2, "disagree": 0}, "on_each_pair's_order": {"agree": 0, "disagree": 0, "too_close_to_tell": 1}, "mean_difference": -36.5, "mean_absolute_difference_as_percent_of_the_mean_size": 2.8, "mean_absolute_difference_in_changes_between_members_as_percent_of_their_mean_size": 90.0}, "RPBE against r²SCAN": {"on_each_member's_sign": {"agree": 2, "disagree": 0}, "on_each_pair's_order": {"agree": 1, "disagree": 0}, "mean_difference": -103.0, "mean_absolute_difference_as_percent_of_the_mean_size": 7.9, "mean_absolute_difference_in_changes_between_members_as_percent_of_their_mean_size": 26.7}}}]}